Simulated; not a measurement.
{"formula": "Ag2ZnGeSe4", "space_group": "I-4", "property": "surface energy and band edges", "of": {"face": "(1 0 3)", "terminations": ["Se, with Ge at 0.48 Å beneath it as cut", "Ag, with Se at 0.43 Å beneath it as cut"]}, "method": {"name": "r²SCAN on a slab", "program": "dft"}, "notes": ["The cut breaks 4.7 Ag–Se (2.63 to 2.67 Å), 3.2 Zn–Se (2.45 Å) and 1.6 Ge–Se (2.38 Å) bonds per nm², for the two new faces together.", "The slab's two sides differ, so its energy and stress are their means, and any pair of numbers is in the order of the terminations.", "The slab is bare and stoichiometric. A learned potential (PET-OMat) chose its cut.", "The remaining notes are on the crystal's structure and ground state.", "r²SCAN puts Cu's and Ag's filled d levels too high, so such a compound's gap is typically 0.6 to 1.1 eV too narrow, and can close."], "caution": "Some of these results are doubtful; see the notes after them.", "structure": {"cell": {"a": 6.005, "c": 11.012}, "sites": [["Ag", "2a", 0, 0, 0], ["Ag", "2c", 0, 0.5, 0.25], ["Zn", "2b", 0, 0, 0.5], ["Ge", "2d", 0, 0.5, 0.75], ["Se", "8g", 0.2171, 0.2576, 0.6261]], "relaxed_in": "r²SCAN", "starting_structure": "a guess, made by putting other elements into another crystal's structure, and relaxing or resizing it with learned potentials", "slab": {"atoms": 48, "thickness_A": 18.8, "surface_cell": {"a": 6.01, "b": 10.98, "gamma": 105.9}}}, "values": {"mean_surface_energy_J_per_m2": null, "ionisation_energy_eV": null, "electron_affinity_eV": null}, "ground_state": {"method": "r²SCAN", "program": "dft", "energy_above_hull_meV_per_atom": 0, "magnetic_order": "none"}, "notes_on_the_results": {"notes": ["As cut, the slab has an electric field inside, from a polar cut or from charge that passes between its sides, and it wasn't relaxed. Another termination of this face needn't have one. Such a field tilts a slab's levels, and makes its energy depend on its thickness. So its figures are unreliable, and none is given as a value."], "on_the_method": {"known_error": "None applies, since it gives no value."}}, "run_times": {"this_property": ["The learned potential PET-OMat, first guess at the structure, which DFT may not use (8 atoms): 11 s on 4 vCPUs (Intel Xeon).", "The learned potential PET-OMat, screening and relaxations of candidate slabs, 5 runs (at most 128 atoms): from 45 s (1 face) to 4.0 min (14 faces) on 16 vCPUs (Intel Xeon), summing to 7.4 min.", "r²SCAN single point, 28 runs: from 26 s (16 atoms, 99 k-points) to 8.6 min (96 atoms, 25 k-points, cell with vacuum) on 16 vCPUs (AMD EPYC), summing to 58 min.", "r²SCAN single point, 6 runs: from 26 s (8 atoms, 200 k-points) to 36 s (8 atoms, 175 k-points) on 4 vCPUs (AMD EPYC), summing to 3.2 min.", "r²SCAN relaxation in a fixed cell, 3 runs (cell with vacuum): from 77 s (32 atoms, 12 k-points, 7 steps) to 3.1 min (48 atoms, 12 k-points, 10 steps) on 16 vCPUs (AMD EPYC), summing to 5.9 min.", "r²SCAN single point with band energies (48 atoms, 20 k-points, bands at 20 k-points, cell with vacuum): 2.5 min on 16 vCPUs (AMD EPYC).", "r²SCAN single point with band energies, 2 runs (8 atoms, bands at 1 k-point): 9 s (75 k-points) and 10 s (5×5×5 k-mesh) on 4 vCPUs (AMD EPYC).", "HSE06 single point with band energies (8 atoms, 75 k-points, bands at 2 k-points): 37 s on 16 vCPUs (AMD EPYC).", "Together these used 20 vCPU-hours.", "These runs were for 9 cuts of its faces together."]}}